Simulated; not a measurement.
{"material": "I4/mmm ZrH₂(101) on I4/mcm SrS₂(112)", "family": "metals on semiconductors and insulators", "design": {"substrate": "SrS2", "film": "ZrH2", "fit": 1}, "method": "One abrupt interface between two stoichiometric slabs in vacuum, at 0 K, with the film strained to the substrate. Indices are on the axes of each space group's standard setting. Each crystal was relaxed beforehand in r²SCAN+rVV10 in VASP. The learned potential PET-MAD ranked its faces and endings, and with D3 chose the arrangement, and but for magnetic metals and some other magnets set the film's thinning and inner displacements and each slab's far face, which DFT holds as they are. r²SCAN+rVV10 in our DFT code (PAW, 480 eV, dipole correction) relaxed up to 6 Å on each side of the interface, and the same atoms of each slab alone, for up to three pairs of endings. The values are those of the pair with the highest work of separation less the cost of its two cuts, which is the potential's less what the bare slabs gain in DFT. Band edges are those of the unstrained bulk crystals in HSE06, plus any spin–orbit shift from r²SCAN in VASP, lined up by the atoms' potentials in each slab's middle, and followed to the interface along any field there.", "check_against_measurements": {"summary": "The barriers were compared with published measurements on 249 pairs, whatever face was measured and with a pair's two barriers related by its measured gap, and were 0.45 eV off for electrons and 0.53 for holes (root mean square), with the largest misses on wide gaps. Their differences between two substrates under one metal beat predicting none, though for electrons only narrowly without the gaps of over 5 eV, but those between two metals on one substrate didn't: they were 0.44 eV off against 0.38, though 70% of those measured at 0.2 eV or more had the right sign. The works were compared with those of 62 pairs, mostly from liquid drops on ceramics or glass and then raised by 28% (the median by which the solid metals' calculated surface energies exceed their liquids' measured surface tensions), and were 0.76 J/m² too high on average, most of all on nitrides, SiC and diamond, and their differences were worse than predicting none (1.04 against 0.54 J/m²). The dipole is unchecked. Where two metals' barriers were calculated to differ by 0.65 eV or more, the measured difference was typically a third of that, so a ranking of metals is the calculation's, and may not hold in real contacts. The 25 electron barriers that were calculated at 0.6 eV or less, with 1.5 eV or more for holes, were 0.5 eV too low on average. About a fifth of the library was added after this comparison: most of its magnets, ordered alloys and semimetals, every crystal of over 24 atoms, and those with Pr, Nd or a noble gas. Eleven electron barriers with those metals, seven of them Cr's, were then 0.77 eV off, or 0.43 without Cr on BN, which was 2.2 eV too low. Three more were stopped unfinished.", "properties": {"electron barrier": {"bar": "missed, with an error in a change of substrate of 0.63 eV, against a bar of 0.40 and 1.31 for predicting no change", "least_change_taken_as_resolved": "0.65 eV"}, "hole barrier": {"bar": "missed, with an error in a change of substrate of 0.80 eV, against a bar of 0.40 and 1.71 for predicting no change", "least_change_taken_as_resolved": "0.8 eV"}}, "failed": {"a barrier's change between two metals on one substrate": "an error of 0.44 eV, against a bar of 0.40 and 0.38 for predicting no change", "work of separation": "an error in a change of 1.04 J/m², against a bar of 0.45 and 0.54 for predicting no change"}}, "known_limit": "Against measurements of liquid metals on crystals with a gap, this method's works of separation did worse than predicting no change. They are those of ideal, clean faces, and can be many times the measured ones, above all on diamond, SiC and nitrides. Our DFT code often warns that a k-mesh, which is shifted off Γ, lacks the crystal's symmetry. For 107 bulk crystals with that warning, the HSE06 gaps were within 0.1 eV of VASP's. Its effect on the slabs is untested.", "warnings": ["Nothing tests how far the two crystals would react in time, or whether this interface could be grown. Other faces, endings or oxygen contents can give very different values."], "caution": "Some of these results are doubtful; see the notes after them.", "substrate": {"formula": "SrS2", "space_group": "I4/mcm", "lattice_lengths_A": [6.103, 6.103, 7.635], "face": "(112)", "cells_in_the_ending": 1, "outer_planes_before_relaxing": "S, Sr₂S₂ at 0.7 Å, S at 1.4 Å, S at 2.9 Å", "on_the_relaxed_bare_face": "each element's outermost atom lies at a depth of 0.0 Å for S and 0.8 Å for Sr", "hse06_gap_eV": 2.38, "r2scan_rvv10_gap_without_spin_orbit_coupling_eV": 1.68, "spin_orbit_coupling_included": true, "bare_ionisation_energy_eV": 4.36, "bare_electron_affinity_eV": 1.98}, "film": {"formula": "ZrH2", "space_group": "I4/mmm", "lattice_lengths_A": [3.508, 3.508, 4.443], "face": "(101)", "cells_in_the_ending": 1, "outer_planes_before_relaxing": "H, Zr at 0.7 Å, H at 1.4 Å, H at 2.8 Å", "on_the_relaxed_bare_face": "each element's outermost atom lies at a depth of 0.0 Å for H and 0.9 Å for Zr", "note": "The lattice lengths are the unstrained crystal's, and the bare levels the strained film's.", "bare_work_function_eV": 3.8}, "fit": "10 cells of ZrH₂(101) on 2 of SrS₂(112), with [10-1] along [11-1], in 99.5 Å² and 204 atoms; the film is strained by +1.8% and −1.6% in the plane and +0.1% along its normal", "values": {"electron_barrier_eV": 1.04, "hole_barrier_eV": 1.33, "work_of_separation_J_per_m2": 1.47, "shortest_distance_across_A": 2.5, "interface_dipole_eV": 0.77}, "standard_errors": {}, "definitions": {"electron_barrier_eV": "The substrate's conduction edge less the Fermi level.", "hole_barrier_eV": "The Fermi level less the substrate's valence edge.", "work_of_separation_J_per_m2": "The energy to part the interface into two relaxed slabs, with the film still strained.", "shortest_distance_across_A": "The shortest distance between an atom of the substrate and one of the film.", "interface_dipole_eV": "How far joining raises the film's levels against the substrate's, from where a common vacuum level puts them."}, "search": ["the learned potential PET-MAD, with D3's dispersion, relaxed 32 placings, and has a work of separation of 1.63 J/m² for this one", "SrS₂ ends, before relaxing and in one cell of its face, in S, Sr₂S₂ at 0.7 Å, S at 1.4 Å, S at 2.9 Å", "ZrH₂ ends, before relaxing and in one cell of its face, in H, Zr at 0.7 Å, H at 1.4 Å, H at 2.8 Å"], "other_endings": [], "bonding": "shortest distance across 2.50 Å (H–S, the film's atom first); contacts within 1.17 times their covalent radii and 0.7 Å of both atoms' shortest: Zr–S 12.1 per nm² at 2.53–2.92 Å, H–Sr 1.0 per nm² at 2.55 Å", "structure": {"cell_A": [[5.762, 0.0, 0.0], [0.0, 17.261, 0.0], [0.0, 0.0, 44.8]], "symbols": "S Sr Sr S S S S Sr Sr S S S S Sr Sr S S S S Sr Sr S S S S Sr Sr S S S S Sr Sr S S S S Sr Sr S S S S Sr Sr S S S S Sr Sr S S S S Sr Sr S S S S Sr Sr S S S S Sr Sr S S S S Sr Sr S S S S Sr Sr S S S H Zr H H Zr H H Zr H H Zr H H Zr H H Zr H H Zr H H Zr H H Zr H H Zr H H Zr H H Zr H H Zr H H Zr H H Zr H H Zr H H Zr H H Zr H H Zr H H Zr H H Zr H H Zr H H Zr H H Zr H H Zr H H Zr H H Zr H H Zr H H Zr H H Zr H H Zr H H Zr H H Zr H H Zr H H Zr H H Zr H H Zr H H Zr H H Zr H H Zr H", "substrate_atoms": 84, "positions_from_the_learned_potential_A": [[4.64, 6.47, 7.24], [0.78, 17.23, 8.06], [0.79, 4.35, 8.06], [3.7, 1.1, 7.96], [3.71, 3.22, 7.96], [3.04, 6.48, 8.61], [1.26, 2.16, 10.14], [3.38, 4.31, 10.82], [3.39, 0.01, 10.82], [0.51, 5.42, 10.84], [0.52, 7.53, 10.84], [5.45, 2.16, 11.55], [3.81, 6.47, 13.0], [0.14, 0.0, 13.69], [0.14, 4.32, 13.69], [3.02, 1.11, 13.69], [3.02, 3.21, 13.69], [2.23, 6.47, 14.39], [0.58, 2.16, 15.86], [2.67, 4.32, 16.55], [2.67, 0.0, 16.55], [5.55, 5.42, 16.55], [5.55, 7.52, 16.55], [4.76, 2.16, 17.25], [3.11, 6.47, 18.72], [5.2, 0.0, 19.41], [5.2, 4.32, 19.41], [2.32, 1.11, 19.41], [2.32, 3.21, 19.41], [1.53, 6.47, 20.11], [5.54, 2.15, 21.69], [1.9, 4.3, 22.22], [1.9, 17.15, 22.29], [4.84, 5.4, 22.28], [4.93, 7.51, 22.26], [3.89, 2.16, 23.02], [2.4, 6.46, 24.29], [4.12, 17.24, 25.04], [4.3, 4.24, 25.1], [1.29, 1.01, 25.39], [1.29, 3.14, 25.46], [0.75, 6.21, 25.61], [4.64, 15.1, 7.24], [0.78, 8.6, 8.06], [0.79, 12.98, 8.06], [3.7, 9.73, 7.96], [3.71, 11.85, 7.96], [3.04, 15.11, 8.61], [1.26, 10.79, 10.14], [3.38, 12.94, 10.82], [3.39, 8.64, 10.82], [0.51, 14.05, 10.84], [0.52, 16.16, 10.84], [5.45, 10.79, 11.55], [3.81, 15.1, 13.0], [0.14, 8.63, 13.69], [0.14, 12.95, 13.69], [3.02, 9.74, 13.69], [3.02, 11.84, 13.69], [2.23, 15.1, 14.39], [0.58, 10.79, 15.86], [2.67, 12.95, 16.55], [2.67, 8.63, 16.55], [5.55, 14.05, 16.55], [5.55, 16.16, 16.55], [4.76, 10.79, 17.25], [3.11, 15.1, 18.72], [5.2, 8.63, 19.41], [5.2, 12.95, 19.41], [2.32, 9.74, 19.41], [2.32, 11.84, 19.41], [1.53, 15.1, 20.11], [5.58, 10.77, 21.9], [2.08, 13.07, 22.25], [2.05, 8.61, 22.18], [4.96, 14.05, 22.19], [4.87, 16.16, 22.22], [4.0, 10.82, 23.32], [2.39, 15.03, 24.34], [4.69, 8.48, 25.08], [4.67, 13.36, 25.08], [2.01, 9.04, 26.41], [1.98, 12.32, 26.49], [5.75, 15.58, 26.64], [1.29, 1.95, 37.56], [3.23, 1.94, 36.7], [5.21, 1.95, 36.04], [3.47, 1.95, 34.67], [5.45, 1.95, 33.92], [1.66, 1.95, 33.24], [5.66, 1.97, 31.86], [1.83, 1.97, 31.14], [3.8, 1.97, 30.47], [1.92, 1.96, 28.98], [1.07, 0.23, 28.1], [5.74, 1.95, 27.63], [4.18, 3.68, 37.56], [0.35, 3.67, 36.7], [2.33, 3.67, 36.04], [0.59, 3.68, 34.67], [2.57, 3.68, 33.92], [4.54, 3.68, 33.24], [2.75, 3.7, 31.85], [4.74, 3.68, 31.19], [0.92, 3.68, 30.38], [4.88, 3.67, 29.09], [3.93, 1.98, 28.47], [3.07, 3.73, 27.63], [1.29, 5.4, 37.56], [3.23, 5.4, 36.7], [5.21, 5.4, 36.04], [3.47, 5.4, 34.67], [5.45, 5.4, 33.92], [1.66, 5.4, 33.24], [5.63, 5.42, 31.86], [1.79, 5.42, 31.14], [3.77, 5.4, 30.52], [1.84, 5.42, 28.98], [1.01, 3.65, 28.19], [5.65, 5.35, 27.68], [4.18, 7.13, 37.56], [0.35, 7.12, 36.7], [2.33, 7.13, 36.04], [0.59, 7.13, 34.67], [2.57, 7.13, 33.92], [4.54, 7.13, 33.24], [2.72, 7.13, 31.85], [4.71, 7.13, 31.17], [0.87, 7.13, 30.36], [4.81, 7.15, 29.05], [3.86, 5.38, 28.55], [3.0, 6.97, 27.68], [1.29, 8.85, 37.56], [3.23, 8.85, 36.7], [5.21, 8.85, 36.04], [3.47, 8.86, 34.67], [5.45, 8.85, 33.92], [1.66, 8.86, 33.24], [5.6, 8.85, 31.85], [1.77, 8.84, 31.15], [3.73, 8.85, 30.48], [1.71, 8.82, 29.08], [0.94, 7.13, 28.07], [5.46, 8.84, 27.56], [4.18, 10.58, 37.56], [0.35, 10.57, 36.7], [2.33, 10.58, 36.04], [0.59, 10.58, 34.67], [2.57, 10.58, 33.92], [4.54, 10.58, 33.24], [2.7, 10.56, 31.85], [4.68, 10.56, 31.18], [0.84, 10.56, 30.36], [4.7, 10.55, 29.07], [3.68, 8.8, 28.44], [2.78, 10.57, 28.38], [1.29, 12.31, 37.56], [3.23, 12.3, 36.7], [5.21, 12.3, 36.04], [3.47, 12.31, 34.67], [5.45, 12.31, 33.92], [1.66, 12.31, 33.24], [5.58, 12.28, 31.87], [1.76, 12.27, 31.19], [3.72, 12.28, 30.52], [1.74, 12.25, 29.16], [0.83, 10.6, 28.13], [5.49, 12.35, 27.67], [4.18, 14.03, 37.56], [0.35, 14.03, 36.7], [2.33, 14.03, 36.04], [0.59, 14.03, 34.67], [2.57, 14.03, 33.92], [4.54, 14.03, 33.24], [2.68, 14.03, 31.85], [4.67, 14.01, 31.22], [0.87, 14.01, 30.46], [4.81, 13.97, 29.13], [3.71, 12.31, 28.5], [3.05, 14.17, 27.87], [1.29, 15.76, 37.56], [3.23, 15.75, 36.7], [5.21, 15.76, 36.04], [3.47, 15.76, 34.67], [5.45, 15.76, 33.92], [1.66, 15.76, 33.24], [5.62, 15.76, 31.86], [1.79, 15.78, 31.14], [3.78, 15.77, 30.54], [2.03, 15.8, 28.98], [1.03, 14.02, 28.35], [0.16, 15.87, 29.37], [4.18, 0.22, 37.56], [0.35, 0.22, 36.7], [2.33, 0.22, 36.04], [0.59, 0.22, 34.67], [2.57, 0.22, 33.92], [4.54, 0.22, 33.24], [2.74, 0.23, 31.84], [4.74, 0.26, 31.18], [0.95, 0.29, 30.36], [4.91, 0.32, 29.04], [4.0, 15.79, 28.54], [3.14, 0.2, 27.6]], "relaxed_positions_A": [[4.64, 6.47, 7.24], [0.78, 17.23, 8.06], [0.79, 4.35, 8.06], [3.7, 1.1, 7.96], [3.71, 3.22, 7.96], [3.04, 6.48, 8.61], [1.26, 2.16, 10.14], [3.38, 4.31, 10.82], [3.39, 0.01, 10.82], [0.51, 5.42, 10.84], [0.52, 7.53, 10.84], [5.45, 2.16, 11.55], [3.81, 6.47, 13.0], [0.14, 0.0, 13.69], [0.14, 4.32, 13.69], [3.02, 1.11, 13.69], [3.02, 3.21, 13.69], [2.23, 6.47, 14.39], [0.58, 2.16, 15.86], [2.67, 4.32, 16.55], [2.67, 0.0, 16.55], [5.55, 5.42, 16.55], [5.55, 7.52, 16.55], [4.76, 2.16, 17.25], [3.11, 6.47, 18.72], [5.2, 0.0, 19.41], [5.2, 4.32, 19.41], [2.32, 1.11, 19.41], [2.32, 3.21, 19.41], [1.53, 6.47, 20.11], [5.55, 2.16, 21.65], [1.88, 4.31, 22.29], [1.91, 17.16, 22.33], [4.82, 5.43, 22.23], [4.92, 7.54, 22.23], [3.92, 2.18, 23.0], [2.43, 6.46, 24.3], [4.19, 17.26, 25.06], [4.35, 4.25, 25.14], [1.36, 1.05, 25.36], [1.37, 3.18, 25.41], [0.68, 6.31, 25.52], [4.64, 15.1, 7.24], [0.78, 8.6, 8.06], [0.79, 12.98, 8.06], [3.7, 9.73, 7.96], [3.71, 11.85, 7.96], [3.04, 15.11, 8.61], [1.26, 10.79, 10.14], [3.38, 12.94, 10.82], [3.39, 8.64, 10.82], [0.51, 14.05, 10.84], [0.52, 16.16, 10.84], [5.45, 10.79, 11.55], [3.81, 15.1, 13.0], [0.14, 8.63, 13.69], [0.14, 12.95, 13.69], [3.02, 9.74, 13.69], [3.02, 11.84, 13.69], [2.23, 15.1, 14.39], [0.58, 10.79, 15.86], [2.67, 12.95, 16.55], [2.67, 8.63, 16.55], [5.55, 14.05, 16.55], [5.55, 16.16, 16.55], [4.76, 10.79, 17.25], [3.11, 15.1, 18.72], [5.2, 8.63, 19.41], [5.2, 12.95, 19.41], [2.32, 9.74, 19.41], [2.32, 11.84, 19.41], [1.53, 15.1, 20.11], [5.6, 10.8, 21.82], [2.08, 13.09, 22.29], [2.05, 8.6, 22.23], [4.97, 14.07, 22.18], [4.88, 16.17, 22.19], [4.01, 10.86, 23.25], [2.42, 15.07, 24.33], [4.71, 8.59, 25.1], [4.72, 13.35, 25.15], [1.99, 9.05, 26.37], [1.96, 12.34, 26.45], [5.8, 15.61, 26.69], [1.1, 1.92, 37.54], [3.03, 1.91, 36.69], [5.01, 1.92, 36.03], [3.28, 1.92, 34.66], [5.25, 1.92, 33.9], [1.46, 1.92, 33.22], [5.57, 1.95, 31.85], [1.76, 1.94, 31.14], [3.76, 1.94, 30.51], [2.01, 1.95, 28.98], [1.16, 0.28, 28.12], [5.8, 1.98, 27.6], [3.98, 3.64, 37.54], [0.15, 3.64, 36.69], [2.13, 3.64, 36.03], [0.39, 3.65, 34.66], [2.37, 3.65, 33.9], [4.34, 3.65, 33.22], [2.65, 3.68, 31.84], [4.68, 3.68, 31.19], [0.89, 3.67, 30.39], [4.92, 3.7, 29.13], [4.03, 2.0, 28.54], [3.14, 3.7, 27.65], [1.1, 5.37, 37.54], [3.03, 5.37, 36.69], [5.01, 5.37, 36.03], [3.28, 5.37, 34.66], [5.25, 5.37, 33.9], [1.46, 5.37, 33.22], [5.54, 5.42, 31.84], [1.73, 5.42, 31.13], [3.71, 5.4, 30.51], [1.9, 5.44, 28.98], [1.09, 3.64, 28.28], [5.77, 5.29, 27.72], [3.98, 7.1, 37.54], [0.15, 7.09, 36.69], [2.13, 7.1, 36.03], [0.39, 7.1, 34.66], [2.37, 7.1, 33.9], [4.34, 7.1, 33.22], [2.63, 7.13, 31.83], [4.65, 7.13, 31.15], [0.82, 7.11, 30.34], [4.82, 7.17, 29.04], [3.94, 5.4, 28.53], [2.99, 6.95, 27.67], [1.1, 8.82, 37.54], [3.03, 8.82, 36.69], [5.01, 8.82, 36.03], [3.28, 8.82, 34.66], [5.25, 8.82, 33.9], [1.46, 8.82, 33.22], [5.52, 8.84, 31.83], [1.7, 8.83, 31.1], [3.67, 8.84, 30.44], [1.69, 8.83, 29.05], [0.96, 7.13, 28.02], [5.48, 8.84, 27.52], [3.98, 10.55, 37.54], [0.15, 10.54, 36.69], [2.13, 10.55, 36.03], [0.39, 10.55, 34.66], [2.37, 10.55, 33.9], [4.34, 10.55, 33.22], [2.62, 10.53, 31.83], [4.62, 10.54, 31.16], [0.79, 10.54, 30.33], [4.7, 10.55, 29.07], [3.7, 8.83, 28.37], [2.82, 10.57, 28.24], [1.1, 12.28, 37.54], [3.03, 12.27, 36.69], [5.01, 12.27, 36.03], [3.28, 12.28, 34.66], [5.25, 12.28, 33.9], [1.46, 12.28, 33.22], [5.5, 12.26, 31.85], [1.7, 12.25, 31.16], [3.67, 12.27, 30.5], [1.75, 12.23, 29.14], [0.83, 10.59, 28.13], [5.52, 12.4, 27.62], [3.98, 14.0, 37.54], [0.15, 14.0, 36.69], [2.13, 14.0, 36.03], [0.39, 14.0, 34.66], [2.37, 14.0, 33.9], [4.34, 14.0, 33.22], [2.61, 14.0, 31.85], [4.61, 13.99, 31.21], [0.83, 13.96, 30.46], [4.82, 13.94, 29.13], [3.72, 12.28, 28.45], [3.11, 14.19, 27.81], [1.1, 15.73, 37.54], [3.03, 15.72, 36.69], [5.01, 15.73, 36.03], [3.28, 15.73, 34.66], [5.25, 15.73, 33.9], [1.46, 15.73, 33.22], [5.53, 15.72, 31.87], [1.74, 15.75, 31.12], [3.72, 15.76, 30.56], [2.06, 15.8, 28.94], [1.06, 14.01, 28.36], [0.15, 15.74, 29.52], [3.98, 0.19, 37.54], [0.15, 0.19, 36.69], [2.13, 0.19, 36.03], [0.39, 0.19, 34.66], [2.37, 0.19, 33.9], [4.34, 0.19, 33.22], [2.67, 0.2, 31.83], [4.69, 0.22, 31.2], [0.93, 0.25, 30.36], [4.98, 0.31, 29.05], [4.06, 15.78, 28.56], [3.22, 0.23, 27.6]], "largest_force_eV_per_A": 0.044}, "notes_on_the_results": {"warnings": ["The joined cell has rearranged, moving an atom of S in SrS₂ by 1.5 Å and an atom of H in ZrH₂ by 1.8 Å, and another search could end elsewhere.", "The crystals have begun to react or mix, and the values include that. These atoms have lost at least half of their shortest bonds to their own crystal, and are bonded to the other: 3 S of SrS₂ (from S to Zr)."]}, "run_times": ["structure search with the learned potential PET-MAD and D3 (204 atoms): 313 s on 16 vCPUs (Intel Xeon).", "r²SCAN+rVV10 potentials and edges of a bulk crystal in our DFT code (6 atoms): 5 s on 16 vCPUs (AMD EPYC).", "HSE06 band edges of a bulk crystal in our DFT code (6 atoms): 10 s on 16 vCPUs (AMD EPYC).", "r²SCAN+rVV10 relaxation of a slab in our DFT code, 3 runs (84 to 204 atoms): 173 to 1,187 s each on 16 vCPUs (Intel Xeon).", "r²SCAN+rVV10 single point of a slab in our DFT code, 3 runs (84 to 204 atoms): 58 to 521 s each on 16 vCPUs (Intel Xeon)."]}